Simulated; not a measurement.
{"reaction": "Ru(C2H5)Cp(CO)2 + Si(NH2)(OSiH3)3 → Ru(NHSi(OSiH3)3)Cp(CO)2 + C2H6", "site": "Si(NH2)(OSiH3)3 stands for an amino group on oxide. The surface is silicon oxynitride.", "what": "Exchange. It breaks Ru–C and H–N, and makes Ru–N and H–C.", "abbreviations": {"Cp": "cyclopentadienyl, C5H5"}, "about": "In area-selective deposition, unwanted growth often starts at a few sites or flaws of the surface that should stay bare. This is one first reaction at such a site, of a precursor, a fragment of one, an inhibitor, a co-reactant or a by-product. The second reactant is a small molecule that stands for one site of a surface, and its other groups only cap the bonds that would go on into the solid. It's free in the gas, so it lacks the solid's stiffness, crowding and neighbouring sites, and a cap that bends round and binds can set a value or a trend. Each molecule is taken as a monomer, though some dimerise, as many of Al's do. The entropies and rates are those of two free molecules, so they don't give a chance of sticking to a surface. The reaction was listed by rule, so the same pair may react faster in another way, and its molecules may never have been made. A complex may be held by a cap, and needn't be the lowest. Formulas show which atoms were joined at the start, and no multiple bonds.", "method": {"program": "PySCF 2.15.1, in Gaussian basis sets with density fitting. Elements beyond Kr have scalar-relativistic core potentials, and lighter ones no relativity.", "search": "The learned potential OrbMol-v2 searched each molecule's shapes, conformers and spins. It sought the path from random guesses with the bonds half made, and by drawing the free molecules together, and followed each saddle down on both sides. Isomers of one complex are taken to interconvert freely.", "structures": "The lowest few forms of each molecule and the lowest path's saddles were relaxed in ωB97X-D3(BJ), in def2-TZVP with def2-SVP on C and H. So were that path's intermediates, and the reactants' complex and the deepest one where the potential binds them by over 34 kJ/mol, in one whole spin. That functional also gave the harmonic vibrations (by finite differences), the dipoles, the Mayer bond orders and the Hirshfeld charges, whose free atoms are spherical, spin-restricted Hartree–Fock ones.", "energies": "Single points on those structures in def2-TZVPD, with no counterpoise correction. ωB97M-V is the main method, and each molecule has the spin that is lowest in it. Open shells are unrestricted, and so is a singlet saddle, pair's complex or molecule with a partly filled d shell, where ωB97X-D3(BJ) finds that lower. Those states were tested for stability only in that functional, from which the others start. The d⁰ molecules of Cr, Ru and Os were tested too, unless a doubt says otherwise, but are taken as open shells only where all four functionals prefer that by 8 kJ/mol or more, since exact exchange favours it. Other singlet molecules are restricted and untested. r²SCAN has no exact exchange, and usually puts barriers too low. Spin–orbit coupling is left out, but for the levels of free O, OH and halogen atoms, which are from separate first-order PBE0 runs in our DFT code.", "thermal_terms": "Ideal gases at 1 bar, of rigid rotors with unscaled harmonic vibrations, each in one conformer. The entropy of modes under about 100 cm⁻¹ is damped by Grimme's formula. All the methods share these terms.", "rates": "Transition-state theory from the free reactants over each saddle, with Eckart's tunnelling. That is in series with their meeting, as hard spheres 5 Å across, and with the products' parting, by detailed balance with such a meeting (or for a single product, with its falling apart at kT/h). They're forward rates, in the limit of high pressure, with any complex in a steady state. An error of 10 kJ/mol changes one eightfold at 300 °C. The shared entropies' error can be tenfold too, and isn't in the spread.", "starts": "The second search also started from saddles that further searches had found on the potential, mostly by starting from the same molecule's at other sites."}, "known_errors": ["Against measurements on small molecules, ωB97M-V missed three of our five marks. Its reaction enthalpies are off by 7 kJ/mol on average (8%) in 27 cases with no transition metal, which passed, and by 20 (24%) in 14 with one, which missed. Its 16 rates of abstraction are off threefold on average, which passed. Its 12 other rates are off twentyfold, and their changes between like cases by 106%, which missed. The worst are its only two of transition metals: Ti(NMe2)4 with NH3 is ten million times too slow, for no known reason, and Fe(CO)4 with H2, which changes spin, 20,000 times too fast. Its 20 activation energies are off by 7 kJ/mol (42%), which missed. In that order CCSD(T), which lacks that Ti case, is off by 6%, 16%, elevenfold, eightfold and 21%. Four more cases have no calculated rate. Nearly all the rates are of silanes and germanes, and none is of Mo, W, Ru, Rh or Ir, nor of an exchange between centres, a silylation, an addition to an oxo or a transfer of O.", "In 47 random cases with a rate, most of them small, a separate search from other random starts gave one over ten times higher in 1 (2%), by 300,000 times, and over ten times lower in 2.", "DFT refines only the potential's lowest saddle for a stage, unless that fails. ", "No site's model was checked against a measurement on a surface. So a small difference between two sites may be chance."], "molecules": {"Ru(C2H5)Cp(CO)2": {"spin": "singlet", "reacting_bonds": ["Ru–C 2.13 Å, order 0.91"], "charges_e": ["Ru +0.33"], "dipole_D": 2.94, "symmetry_number": 1}, "Si(NH2)(OSiH3)3": {"spin": "singlet", "reacting_bonds": ["H–N 1.01 Å, order 0.93"], "dipole_D": 1.16, "symmetry_number": 1}, "Ru(NHSi(OSiH3)3)Cp(CO)2": {"spin": "singlet", "reacting_bonds": ["Ru–N 2.08 Å, order 0.70"], "charges_e": ["Ru +0.39"], "dipole_D": 4.63, "symmetry_number": 1}, "C2H6": {"spin": "singlet", "reacting_bonds": ["H–C 1.10 Å, order 0.98"], "dipole_D": 0.0, "symmetry_number": 6}}, "reaction_enthalpy_at_298_K_kJ_mol": {"ωB97M-V": -12.1, "PW6B95-D3(BJ)": -12.3, "PBE0-D3(BJ)": -4.2, "r²SCAN-D4": -2.0, "range": "10.3 kJ/mol, of values near zero", "signs": "too near zero to tell"}, "of_which_zero_point_kJ_mol": -0.6, "reaction_entropy_at_298_K_J_mol_K": -59.7, "ωB97M-V_reaction_free_energy_at_1_bar_kJ_mol": {"100 °C": 10.6, "200 °C": 17.4, "300 °C": 24.3, "400 °C": 31.3}, "paths": [{"whole_spin": "singlet", "tries": 300, "path": "The lowest that one search found. A lower one may exist.", "another_search": "Those tries were in two searches, and the other's path is 1.9 powers of ten slower at 300 °C in ωB97M-V.", "stages": [{"saddle_between": "the reactants' complex and an intermediate in which the incoming O or N is bound to a CO's carbon, by descents on the potential, whose saddle is like this one", "imaginary_mode_cm-1": "848i", "enthalpy_over_the_free_reactants_at_298_K_kJ_mol": {"ωB97M-V": 195.2, "PW6B95-D3(BJ)": 196.6, "PBE0-D3(BJ)": 195.2, "r²SCAN-D4": 196.6, "range": "1.4 kJ/mol, 1% of their mean size", "signs": "agree"}, "of_which_zero_point_kJ_mol": -9.6, "entropy_at_298_K_J_mol_K": -221.8, "parting": ["Ru–C 2.38 Å, order 0.50", "H–N 1.65 Å, order 0.15"], "forming": ["Ru–N 3.19 Å, order 0.03", "H–C 1.26 Å, order 0.50"], "other_bonds_between_the_two": ["Ru–H 1.98 Å, order 0.16"], "charge_on_the_first_reactants_atoms_e": 0.51, "structure_Å": "Ru 0.00 0.00 0.00; C -0.60 -2.29 -0.24; H -1.60 -2.66 0.06; H 0.01 -2.35 0.67; C -0.02 -3.14 -1.36; H 0.00 -4.21 -1.08; H -0.62 -3.04 -2.27; H 1.02 -2.85 -1.60; C -0.54 2.00 0.72; H -0.50 2.89 0.08; C -1.68 1.15 0.91; H -2.66 1.26 0.46; C -1.30 0.13 1.83; H -1.94 -0.70 2.13; C 0.06 0.33 2.20; H 0.63 -0.28 2.91; C 0.53 1.50 1.51; H 1.53 1.94 1.59; C 1.79 -0.54 -0.27; O 2.89 -0.81 -0.37; C -0.18 0.50 -1.85; O -0.17 0.91 -2.91; N -2.36 -0.94 -1.92; H -1.17 -1.35 -0.85; H -2.30 -1.09 -2.92; Si -3.86 -0.79 -1.26; O -4.52 0.73 -1.37; Si -3.93 1.93 -2.31; H -3.66 1.48 -3.71; H -2.66 2.49 -1.75; H -4.93 3.03 -2.34; O -3.79 -1.09 0.37; Si -4.86 -1.88 1.33; H -5.01 -3.30 0.92; H -6.19 -1.23 1.33; H -4.30 -1.84 2.71; O -5.04 -1.81 -1.83; Si -4.74 -3.26 -2.53; H -4.13 -3.10 -3.88; H -6.04 -3.97 -2.68; H -3.83 -4.09 -1.70"}, {"saddle_between": "an intermediate in which the incoming O or N is bound to a CO's carbon and an intermediate in which the incoming O or N is bound to a CO's carbon, by descents on the potential, whose saddle is like this one", "imaginary_mode_cm-1": "68i", "enthalpy_over_the_free_reactants_at_298_K_kJ_mol": {"ωB97M-V": 78.9, "PW6B95-D3(BJ)": 67.3, "PBE0-D3(BJ)": 72.2, "r²SCAN-D4": 83.0, "range": "15.7 kJ/mol, 21% of their mean size", "signs": "agree"}, "of_which_zero_point_kJ_mol": 4.1, "entropy_at_298_K_J_mol_K": -202.1, "parting": ["Ru–C 3.69 Å, order 0.03", "H–N 2.85 Å, order 0.00"], "forming": ["Ru–N 2.60 Å, order 0.09", "H–C 1.10 Å, order 0.96"], "other_bonds_between_the_two": ["C–N 1.42 Å, order 0.77"], "charge_on_the_first_reactants_atoms_e": 0.06, "structure_Å": "Ru 0.00 0.00 0.00; C -1.28 0.90 -3.34; H -1.73 0.70 -4.32; H -2.09 1.20 -2.66; C -0.20 1.97 -3.43; H 0.22 2.22 -2.44; H 0.64 1.65 -4.07; H -0.59 2.91 -3.86; C -0.52 0.46 2.01; H -0.81 -0.29 2.74; C -1.43 1.28 1.23; H -2.52 1.20 1.21; C -0.64 2.13 0.44; H -1.02 2.83 -0.31; C 0.75 1.93 0.77; H 1.59 2.49 0.37; C 0.82 0.92 1.77; H 1.71 0.54 2.25; C -0.98 -1.61 -0.08; O -1.61 -2.56 -0.04; C 1.60 -1.00 -0.58; O 2.28 -1.96 -0.26; N 1.73 -0.46 -1.88; H 1.54 0.52 -2.03; H -0.87 -0.06 -2.97; Si 2.44 -1.46 -3.11; O 2.19 -0.69 -4.52; Si 1.28 -0.97 -5.86; H 1.91 -2.02 -6.70; H 1.20 0.30 -6.62; H -0.09 -1.40 -5.47; O 4.02 -1.66 -2.87; Si 5.07 -1.60 -1.60; H 5.07 -2.86 -0.83; H 4.76 -0.44 -0.72; H 6.42 -1.39 -2.19; O 1.67 -2.89 -3.16; Si 1.68 -4.30 -2.31; H 3.01 -4.55 -1.72; H 1.36 -5.38 -3.28; H 0.63 -4.27 -1.26"}, {"saddle_between": "an intermediate in which the incoming O or N is bound to a CO's carbon and the products' complex, by descents on the potential, whose saddle is like this one", "imaginary_mode_cm-1": "231i", "enthalpy_over_the_free_reactants_at_298_K_kJ_mol": {"ωB97M-V": 30.0, "PW6B95-D3(BJ)": 21.3, "PBE0-D3(BJ)": 26.9, "r²SCAN-D4": 36.8, "range": "15.5 kJ/mol, 54% of their mean size", "signs": "agree"}, "of_which_zero_point_kJ_mol": 2.2, "entropy_at_298_K_J_mol_K": -196.8, "parting": ["Ru–C 4.10 Å, order 0.03", "H–N 2.92 Å, order 0.00"], "forming": ["Ru–N 2.13 Å, order 0.47", "H–C 1.10 Å, order 0.96"], "other_bonds_between_the_two": ["C–N 1.76 Å, order 0.30"], "charge_on_the_first_reactants_atoms_e": 0.12, "structure_Å": "Ru 0.00 0.00 0.00; C 4.05 -0.60 0.35; H 4.25 -0.01 1.26; H 4.63 -1.52 0.42; C 4.40 0.19 -0.91; H 4.20 -0.40 -1.82; H 3.82 1.13 -0.97; H 5.46 0.47 -0.93; C 0.12 -1.98 1.09; H 0.89 -2.72 0.86; C 0.23 -0.94 2.04; H 1.07 -0.77 2.72; C -0.97 -0.15 1.96; H -1.21 0.72 2.57; C -1.83 -0.73 0.97; H -2.82 -0.37 0.69; C -1.14 -1.85 0.41; H -1.51 -2.52 -0.36; C -0.48 0.47 -1.79; O -1.00 0.79 -2.78; C 0.79 1.67 0.31; O 1.26 2.69 0.57; N 1.11 -0.29 -1.80; H 1.87 0.36 -1.93; H 2.98 -0.86 0.36; Si 1.30 -1.86 -2.43; O -0.17 -2.49 -2.72; Si -1.33 -2.38 -3.88; H -2.58 -1.91 -3.26; H -0.90 -1.46 -4.96; H -1.54 -3.74 -4.45; O 2.07 -2.87 -1.41; Si 3.42 -3.80 -1.51; H 4.58 -3.00 -1.99; H 3.20 -4.94 -2.44; H 3.71 -4.31 -0.15; O 2.19 -1.81 -3.80; Si 2.70 -0.72 -4.91; H 4.04 -1.14 -5.40; H 2.80 0.63 -4.29; H 1.75 -0.66 -6.05"}], "lowest_complexes_found": [{"what": "the reactants' complex", "enthalpy_over_the_free_reactants_at_298_K_kJ_mol": {"ωB97M-V": -28.4, "PW6B95-D3(BJ)": -31.4, "PBE0-D3(BJ)": -30.2, "r²SCAN-D4": -28.0, "range": "3.4 kJ/mol, 12% of their mean size", "signs": "agree"}, "entropy_at_298_K_J_mol_K": -200.5, "parting": ["Ru–C 2.13 Å, order 0.90", "H–N 1.01 Å, order 0.93"], "forming": ["Ru–N 4.69 Å, order 0.00", "H–C 3.39 Å, order 0.00"], "charge_on_the_first_reactants_atoms_e": 0.03}, {"what": "an intermediate in which the incoming O or N is bound to a CO's carbon", "enthalpy_over_the_free_reactants_at_298_K_kJ_mol": {"ωB97M-V": 35.8, "PW6B95-D3(BJ)": 24.7, "PBE0-D3(BJ)": 27.9, "r²SCAN-D4": 41.2, "range": "16.5 kJ/mol, 51% of their mean size", "signs": "agree"}, "entropy_at_298_K_J_mol_K": -196.8, "parting": ["Ru–C 4.09 Å, order 0.03", "H–N 2.96 Å, order 0.00"], "forming": ["Ru–N 2.15 Å, order 0.39", "H–C 1.10 Å, order 0.95"], "other_bonds_between_the_two": ["C–N 1.57 Å, order 0.47"], "charge_on_the_first_reactants_atoms_e": 0.01}]}], "rates": {"°C": [100, 200, 300, 400], "log10_rate_constant_cm3_per_molecule_and_s": {"ωB97M-V": [-45.2, -39.3, -35.5, -32.8], "PW6B95-D3(BJ)": [-45.4, -39.5, -35.6, -32.9], "PBE0-D3(BJ)": [-45.2, -39.3, -35.5, -32.8], "r²SCAN-D4": [-45.4, -39.5, -35.6, -32.9], "range": [0.2, 0.2, 0.1, 0.1]}, "ωB97M-V_log10_chance_per_collision": [-35.5, -29.7, -25.9, -23.2], "ωB97M-V_limited_at_300_°C_by": "a saddle", "ωB97M-V_tunnelling_factor_at_the_highest_saddle": [1.6, 1.3, 1.2, 1.2]}, "run_times": ["search over shapes, conformers and spins, with the learned potential OrbMol-v2, 3 runs (8 to 22 atoms): 12 to 219 s each on 4 vCPUs (AMD EPYC, Intel Xeon).", "ωB97X-D3(BJ) relaxations and vibrations, and single points in four functionals, in PySCF (22 atoms): 4,046 s on 8 vCPUs (AMD EPYC).", "ωB97X-D3(BJ) relaxations and vibrations, and single points in four functionals, in PySCF (19 atoms): 1,183 s on 16 vCPUs (AMD EPYC).", "search over shapes, conformers and spins, with the learned potential OrbMol-v2 (33 atoms): 364 s on 16 vCPUs (AMD EPYC).", "ωB97X-D3(BJ) relaxations and vibrations, and single points in four functionals, in PySCF (33 atoms): 14,599 s on 32 vCPUs (AMD EPYC).", "ωB97X-D3(BJ) relaxations and vibrations, and single points in four functionals, in PySCF (8 atoms): 34 s on 4 vCPUs (AMD EPYC).", "search for a reaction's path, with the learned potential OrbMol-v2, 2 runs (41 atoms): 2,479 to 5,609 s each on 16 vCPUs (AMD EPYC, Intel Xeon).", "ωB97X-D3(BJ) saddle search and vibrations, and single points in four functionals, in PySCF, 4 runs (41 atoms): 12,886 to 28,754 s each on 32 vCPUs (AMD EPYC, Intel Xeon).", "ωB97X-D3(BJ) relaxation of a complex, its vibrations, and single points in four functionals, in PySCF, 4 runs (41 atoms): 23,781 to 31,821 s each on 32 vCPUs (AMD EPYC)."]}